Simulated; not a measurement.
{"material": "amorphous Si₅₅Al₃₇Ti₈ oxide", "family": "silicate, aluminate and oxynitride glasses", "design": {"Al": 37, "Mg": 0, "Sr": 0, "La": 0, "Y": 0, "Sc": 0, "Ta": 0, "Ti": 8, "nitrogen": 0}, "nominal_atomic_percent": {"Si": 19.54, "Al": 13.14, "Ti": 2.84, "O": 64.48}, "method": "One small cell of this glass, which a learned potential quenched from the melt. r²SCAN in the DFT code relaxed the atoms without spin, in a cell whose volume the potential had set, and HSE06 was run on the result. A gap lies between a cell's highest filled and lowest empty levels at Γ, so tail and defect states count. The formation energy is from the elements' crystals and O₂ and N₂ molecules, with no correction. The quench is many orders of magnitude faster than any real melt's, and the glass has no hydrogen or pores, so a deposited film may be denser or lighter. This composition may crystallise or unmix when it is really melted.", "check_against_measurements": "None of these values has been checked against measurements.", "atoms_in_the_cell": {"Al": 10, "O": 49, "Si": 15, "Ti": 2}, "shows_crystalline_order": false, "formation_energy_ev_per_atom": -2.999, "r2scan_gap_ev": 4.295, "hse06_gap_ev": 5.701, "relaxation": {"converged": true, "steps": 7, "energy_change_ev": -0.089, "largest_force_left_ev_per_angstrom": 0.061}, "structure_from_the_learned_potential": {"cubic_cell_side_angstrom": 10.197, "positions_angstrom": {"Al": [[10.134, 2.849, 5.377], [3.117, 3.061, 5.994], [4.673, 1.791, 9.694], [4.3, 0.701, 4.029], [7.136, 8.948, 3.229], [8.216, 4.928, 7.382], [5.347, 8.659, 5.215], [9.195, 2.083, 0.593], [6.264, 6.117, 5.136], [6.609, 2.295, 1.39]], "O": [[1.485, 3.871, 2.73], [8.561, 3.308, 6.654], [2.733, 6.08, 3.817], [2.872, 7.416, 0.389], [1.006, 0.868, 8.994], [10.161, 4.579, 5.134], [0.779, 7.992, 2.176], [1.151, 9.455, 4.364], [0.606, 1.723, 1.202], [2.673, 2.196, 7.433], [7.751, 0.829, 7.298], [8.838, 9.278, 3.314], [8.161, 3.332, 1.371], [9.555, 5.695, 8.157], [10.026, 7.307, 4.504], [5.797, 9.941, 3.935], [6.111, 4.46, 4.744], [3.071, 1.88, 0.062], [4.518, 5.535, 9.415], [1.743, 5.407, 9.365], [0.049, 1.634, 6.826], [6.768, 4.741, 8.302], [5.258, 1.143, 8.21], [3.254, 5.112, 1.348], [5.667, 3.234, 0.054], [5.939, 9.173, 6.745], [9.613, 5.334, 0.54], [9.847, 1.989, 3.87], [2.253, 7.466, 5.953], [2.931, 1.141, 3.04], [6.76, 8.761, 1.55], [4.01, 3.914, 3.366], [7.819, 5.944, 5.973], [6.861, 9.497, 9.199], [1.944, 9.711, 0.692], [7.902, 0.927, 0.956], [8.352, 5.521, 2.865], [0.404, 7.612, 9.816], [4.693, 6.878, 5.538], [1.728, 2.574, 5.06], [4.538, 2.214, 5.122], [1.84, 9.888, 6.852], [3.196, 4.799, 6.111], [5.531, 0.844, 0.757], [6.621, 7.621, 4.287], [6.056, 2.375, 3.012], [3.686, 9.473, 5.028], [6.872, 5.457, 0.648], [9.002, 2.425, 9.114]], "Si": [[0.051, 8.571, 3.52], [8.787, 1.999, 7.604], [2.791, 4.781, 2.828], [6.773, 9.958, 0.527], [1.751, 1.023, 0.223], [1.476, 8.187, 0.726], [2.186, 9.036, 5.542], [5.948, 4.789, 9.662], [1.505, 1.116, 7.497], [6.386, 0.062, 7.813], [3.103, 5.865, 10.154], [8.269, 4.989, 1.357], [5.294, 3.295, 4.063], [0.209, 6.008, 9.464], [3.161, 6.227, 5.396]], "Ti": [[9.096, 5.808, 4.536], [1.35, 2.093, 3.215]]}}, "structure_relaxed_by_dft": {"cubic_cell_side_angstrom": 10.197, "positions_angstrom": {"Al": [[10.134, 2.861, 5.364], [3.117, 3.052, 5.974], [4.669, 1.772, 9.693], [4.258, 0.676, 4.036], [7.149, 8.961, 3.238], [8.229, 4.93, 7.372], [5.348, 8.657, 5.224], [9.195, 2.094, 0.578], [6.279, 6.12, 5.119], [6.606, 2.294, 1.368]], "O": [[1.427, 3.968, 2.686], [8.572, 3.304, 6.635], [2.748, 6.08, 3.864], [2.886, 7.427, 0.383], [0.99, 0.862, 8.984], [10.191, 4.603, 5.165], [0.783, 7.993, 2.152], [1.156, 9.387, 4.379], [0.614, 1.744, 1.177], [2.669, 2.168, 7.403], [7.748, 0.842, 7.304], [8.861, 9.27, 3.31], [8.155, 3.343, 1.343], [9.589, 5.656, 8.157], [10.049, 7.253, 4.469], [5.783, 9.943, 3.938], [6.058, 4.474, 4.717], [3.063, 1.894, 0.053], [4.504, 5.534, 9.402], [1.741, 5.377, 9.449], [0.05, 1.635, 6.805], [6.777, 4.751, 8.304], [5.264, 1.127, 8.219], [3.336, 5.162, 1.399], [5.661, 3.231, 0.029], [5.964, 9.175, 6.742], [9.58, 5.383, 0.549], [9.859, 2.024, 3.839], [2.267, 7.432, 6.012], [2.889, 1.154, 3.073], [6.788, 8.767, 1.557], [3.909, 3.845, 3.419], [7.83, 5.92, 5.951], [6.877, 9.492, 9.201], [1.949, 9.722, 0.681], [7.899, 0.944, 0.948], [8.317, 5.504, 2.879], [0.425, 7.608, 9.795], [4.713, 6.874, 5.564], [1.72, 2.616, 5.034], [4.553, 2.194, 5.125], [1.822, 9.859, 6.862], [3.232, 4.783, 6.155], [5.539, 0.837, 0.759], [6.638, 7.638, 4.3], [6.041, 2.412, 2.983], [3.678, 9.447, 5.054], [6.84, 5.462, 0.658], [9.003, 2.45, 9.098]], "Si": [[0.064, 8.537, 3.51], [8.791, 2.005, 7.594], [2.783, 4.812, 2.845], [6.784, 9.956, 0.532], [1.746, 1.033, 0.205], [1.483, 8.192, 0.703], [2.18, 8.99, 5.564], [5.942, 4.796, 9.656], [1.493, 1.1, 7.484], [6.4, 0.053, 7.819], [3.113, 5.868, 10.187], [8.243, 5.003, 1.355], [5.259, 3.288, 4.052], [0.211, 6.006, 9.471], [3.185, 6.211, 5.44]], "Ti": [[9.111, 5.777, 4.525], [1.345, 2.181, 3.182]]}}, "run_times": ["a learned potential's quench at 7 K/ps in LAMMPS, 4 melts to a run, 4 runs (397 to 402 atoms): 3,789 to 4,974 s each on 4 vCPUs (AMD EPYC).", "a learned potential's quench of 6 small cells in LAMMPS (79 atoms): 190 s on 4 vCPUs (AMD EPYC).", "r²SCAN relaxation, 6 runs (76 to 79 atoms): 24 to 47 s each on 16 vCPUs (AMD EPYC, Intel Xeon).", "r²SCAN single point, 6 runs (76 to 79 atoms): 6 to 28 s each on 16 vCPUs (AMD EPYC, Intel Xeon).", "HSE06 single point, 6 runs (76 to 79 atoms): 12 to 26 s each on 16 vCPUs (AMD EPYC, Intel Xeon)."]}